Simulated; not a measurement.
{"formula": "Zr3Mn2Si3", "space_group": "Cmcm", "property": "altermagnetism and spin splitting", "method": {"name": "r²SCAN", "program": "dft", "known_error": "Its classing of a given order agreed with a second analysis for all 137 antiferromagnets in our tests, so it is as sure as the calculated order and structure."}, "notes": ["The remaining notes are on the crystal's structure and ground state.", "r²SCAN can give a metal moments that are too large, or that the real one lacks, and can choose the wrong order."], "values": {"is_altermagnet": false, "largest_spin_moment_within_a_sphere_μB": 3.0, "best_other_order_less_best_altermagnet_meV_per_magnetic_atom": -57}, "structure": {"cell": {"a": 3.857, "b": 10.567, "c": 13.079}, "sites": [["Zr", "4c", 0, 0.1375, 0.25], ["Zr", "8f", 0, 0.4295, 0.1149], ["Mn", "8f", 0, 0.2786, 0.5813], ["Si", "4c", 0, 0.8374, 0.25], ["Si", "8f", 0, 0.1005, 0.041]], "relaxed_in": "r²SCAN", "starting_structure": "a guess, made by putting other elements into another crystal's structure, and relaxing or resizing it with learned potentials"}, "ground_state": {"method": "r²SCAN", "program": "dft", "energy_above_hull_meV_per_atom": 44, "magnetic_order": "antiferromagnetic"}, "notes_on_the_results": {"notes": ["In the calculated order, spins are parallel out to 4.41 Å, and opposed in all of the Mn–Mn pairs at 5.14 Å and in all at 5.62 Å. The real crystal's pattern can be another.", "It isn't an altermagnet, since a translation takes one spin's atoms to the other's, which makes the two spins' bands the same at every k-point. Of the orders that were searched, the best altermagnet lies 57 meV per Mn higher. That compares the best order of each sort on the structure and k-points of the search's rougher runs, and so leaves out what each gains by relaxing."]}}